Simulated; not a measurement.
{"series": "Wet etching of Si(OH)₃–CH₂SiH₃ by water", "what_changes": "the number of explicit waters", "about": "These values are gathered from the members' own records, and the series may have further members that aren't given here. A pair of members is compared in the methods that have both. The methods disagree on it if two put it in opposite orders, each by more than any stated margin, and it's otherwise too close to tell if one is within that margin. Signs are counted likewise. A percentage is null where the mean size is within the margin. Agreement between methods doesn't show that they're right.", "quantities": [{"quantity": "the free-energy barrier at 25 °C, in kJ/mol, as the largest rise from the separate reactants, their complex or an intermediate", "methods_and_checks": ["Each cluster is a free molecule, whose name gives the bond that breaks after a dash, or as atoms 1 and 2 of its SMILES, and one step's rate isn't a film's etch rate. The functionals' values are def2-TZVPD single points by PySCF 2.15.1, in SMD water unless another continuum is named, on B3LYP-D4's structures, which a learned potential proposed, and with B3LYP-D4's vibrations. Any CCSD(T) is Psi4 1.11's DLPNO, with MP2's correction to the basis limit and ωB97M-V's solvation. The separate reactants are the cluster alone, and the etchant with its waters, each at 1 mol/L but for water, which is pure. Every method's barrier is along the path whose top is the lowest found by ωB97M-V, though it may start from a minimum beside that path, and every method's highest free energy is on that same path, which needn't be the lowest by the other methods. These calculations missed their check against measurements. ωB97M-V's barriers are 13 kJ/mol (17%) off on average for molecules in water, and order 49 of 53 clearly different pairs rightly, but its differences are about as far off as the measured ones are large. Against films' etch rates it's 27 kJ/mol (30%) off for Si, Ge and their compounds, and 44 (54%) too low for metals' oxides. It orders only 24 of 35 clear pairs of films rightly, and wrongly makes nitride faster than silica in dilute HF, and Ge slower than Si in H₂O₂."], "members": [{"member": "no further water molecules", "note": "Direct.", "ωB97M-V": 205.9, "PBE0-D3(BJ)": 196.8, "r²SCAN-D4": 187.2, "LC-ωPBE-D3(BJ)": 205.7, "CCSD(T)": 214.3, "ωB97M-V in C-PCM": 205.7}, {"member": "1 further water molecule", "note": "Direct.", "ωB97M-V": 195.7, "PBE0-D3(BJ)": 187.8, "r²SCAN-D4": 179.5, "LC-ωPBE-D3(BJ)": 201.5, "CCSD(T)": 204.4, "ωB97M-V in C-PCM": 197.4}, {"member": "2 further water molecules", "note": "Direct.", "ωB97M-V": 191.4, "PBE0-D3(BJ)": 182.5, "r²SCAN-D4": 172.3, "LC-ωPBE-D3(BJ)": 201.8, "CCSD(T)": 202.6, "ωB97M-V in C-PCM": 197.4}, {"member": "3 further water molecules", "note": "Associative.", "ωB97M-V": 183.2, "PBE0-D3(BJ)": 175.5, "r²SCAN-D4": 166.6, "LC-ωPBE-D3(BJ)": 193.3, "CCSD(T)": 194.1, "ωB97M-V in C-PCM": 191.3}, {"member": "4 further water molecules", "note": "Associative.", "ωB97M-V": 181.7, "PBE0-D3(BJ)": 171.9, "r²SCAN-D4": 163.7, "LC-ωPBE-D3(BJ)": 191.6, "ωB97M-V in C-PCM": 189.7}, {"member": "6 further water molecules", "note": "Associative.", "ωB97M-V": 176.7, "PBE0-D3(BJ)": 166.2, "r²SCAN-D4": 158.5, "LC-ωPBE-D3(BJ)": 185.3, "ωB97M-V in C-PCM": 185.3}], "agreement": {"margin": 4.0, "all methods": {"on_each_member's_sign": {"agree": 6, "disagree": 0}, "on_each_pair's_order": {"agree": 12, "disagree": 0, "too_close_to_tell": 3}}, "PBE0-D3(BJ) against ωB97M-V": {"on_each_member's_sign": {"agree": 6, "disagree": 0}, "on_each_pair's_order": {"agree": 14, "disagree": 0, "too_close_to_tell": 1}, "mean_difference": -8.98, "mean_absolute_difference_as_percent_of_the_mean_size": 4.8, "mean_absolute_difference_in_changes_between_members_as_percent_of_their_mean_size": 10.1}, "r²SCAN-D4 against ωB97M-V": {"on_each_member's_sign": {"agree": 6, "disagree": 0}, "on_each_pair's_order": {"agree": 14, "disagree": 0, "too_close_to_tell": 1}, "mean_difference": -17.8, "mean_absolute_difference_as_percent_of_the_mean_size": 9.4, "mean_absolute_difference_in_changes_between_members_as_percent_of_their_mean_size": 10.7}, "LC-ωPBE-D3(BJ) against ωB97M-V": {"on_each_member's_sign": {"agree": 6, "disagree": 0}, "on_each_pair's_order": {"agree": 12, "disagree": 0, "too_close_to_tell": 3}, "mean_difference": 7.43, "mean_absolute_difference_as_percent_of_the_mean_size": 4.0, "mean_absolute_difference_in_changes_between_members_as_percent_of_their_mean_size": 34.3}, "ωB97M-V in C-PCM against ωB97M-V": {"on_each_member's_sign": {"agree": 6, "disagree": 0}, "on_each_pair's_order": {"agree": 13, "disagree": 0, "too_close_to_tell": 2}, "mean_difference": 5.37, "mean_absolute_difference_as_percent_of_the_mean_size": 2.9, "mean_absolute_difference_in_changes_between_members_as_percent_of_their_mean_size": 33.2}, "CCSD(T) against ωB97M-V": {"on_each_member's_sign": {"agree": 4, "disagree": 0}, "on_each_pair's_order": {"agree": 5, "disagree": 0, "too_close_to_tell": 1}, "mean_difference": 9.8, "mean_absolute_difference_as_percent_of_the_mean_size": 5.1, "mean_absolute_difference_in_changes_between_members_as_percent_of_their_mean_size": 14.6}}}, {"quantity": "the path's highest free energy above the separate reactants at 25 °C, in kJ/mol", "methods_and_checks": ["Each cluster is a free molecule, whose name gives the bond that breaks after a dash, or as atoms 1 and 2 of its SMILES, and one step's rate isn't a film's etch rate. The functionals' values are def2-TZVPD single points by PySCF 2.15.1, in SMD water unless another continuum is named, on B3LYP-D4's structures, which a learned potential proposed, and with B3LYP-D4's vibrations. Any CCSD(T) is Psi4 1.11's DLPNO, with MP2's correction to the basis limit and ωB97M-V's solvation. The separate reactants are the cluster alone, and the etchant with its waters, each at 1 mol/L but for water, which is pure. Every method's barrier is along the path whose top is the lowest found by ωB97M-V, though it may start from a minimum beside that path, and every method's highest free energy is on that same path, which needn't be the lowest by the other methods. These calculations missed their check against measurements. ωB97M-V's barriers are 13 kJ/mol (17%) off on average for molecules in water, and order 49 of 53 clearly different pairs rightly, but its differences are about as far off as the measured ones are large. Against films' etch rates it's 27 kJ/mol (30%) off for Si, Ge and their compounds, and 44 (54%) too low for metals' oxides. It orders only 24 of 35 clear pairs of films rightly, and wrongly makes nitride faster than silica in dilute HF, and Ge slower than Si in H₂O₂."], "members": [{"member": "no further water molecules", "ωB97M-V": 205.9, "PBE0-D3(BJ)": 196.8, "r²SCAN-D4": 187.2, "LC-ωPBE-D3(BJ)": 205.7, "CCSD(T)": 214.3, "ωB97M-V in C-PCM": 205.7}, {"member": "1 further water molecule", "ωB97M-V": 195.7, "PBE0-D3(BJ)": 187.8, "r²SCAN-D4": 179.5, "LC-ωPBE-D3(BJ)": 201.5, "CCSD(T)": 204.4, "ωB97M-V in C-PCM": 197.4}, {"member": "2 further water molecules", "ωB97M-V": 191.4, "PBE0-D3(BJ)": 182.5, "r²SCAN-D4": 172.3, "LC-ωPBE-D3(BJ)": 201.8, "CCSD(T)": 202.6, "ωB97M-V in C-PCM": 197.4}, {"member": "3 further water molecules", "ωB97M-V": 183.2, "PBE0-D3(BJ)": 175.5, "r²SCAN-D4": 166.6, "LC-ωPBE-D3(BJ)": 193.3, "CCSD(T)": 194.1, "ωB97M-V in C-PCM": 191.3}, {"member": "4 further water molecules", "ωB97M-V": 181.7, "PBE0-D3(BJ)": 171.9, "r²SCAN-D4": 163.7, "LC-ωPBE-D3(BJ)": 191.6, "ωB97M-V in C-PCM": 189.7}, {"member": "6 further water molecules", "ωB97M-V": 176.7, "PBE0-D3(BJ)": 166.2, "r²SCAN-D4": 158.5, "LC-ωPBE-D3(BJ)": 185.3, "ωB97M-V in C-PCM": 185.3}], "agreement": {"margin": 4.0, "all methods": {"on_each_member's_sign": {"agree": 6, "disagree": 0}, "on_each_pair's_order": {"agree": 12, "disagree": 0, "too_close_to_tell": 3}}, "PBE0-D3(BJ) against ωB97M-V": {"on_each_member's_sign": {"agree": 6, "disagree": 0}, "on_each_pair's_order": {"agree": 14, "disagree": 0, "too_close_to_tell": 1}, "mean_difference": -8.98, "mean_absolute_difference_as_percent_of_the_mean_size": 4.8, "mean_absolute_difference_in_changes_between_members_as_percent_of_their_mean_size": 10.1}, "r²SCAN-D4 against ωB97M-V": {"on_each_member's_sign": {"agree": 6, "disagree": 0}, "on_each_pair's_order": {"agree": 14, "disagree": 0, "too_close_to_tell": 1}, "mean_difference": -17.8, "mean_absolute_difference_as_percent_of_the_mean_size": 9.4, "mean_absolute_difference_in_changes_between_members_as_percent_of_their_mean_size": 10.7}, "LC-ωPBE-D3(BJ) against ωB97M-V": {"on_each_member's_sign": {"agree": 6, "disagree": 0}, "on_each_pair's_order": {"agree": 12, "disagree": 0, "too_close_to_tell": 3}, "mean_difference": 7.43, "mean_absolute_difference_as_percent_of_the_mean_size": 4.0, "mean_absolute_difference_in_changes_between_members_as_percent_of_their_mean_size": 34.3}, "ωB97M-V in C-PCM against ωB97M-V": {"on_each_member's_sign": {"agree": 6, "disagree": 0}, "on_each_pair's_order": {"agree": 13, "disagree": 0, "too_close_to_tell": 2}, "mean_difference": 5.37, "mean_absolute_difference_as_percent_of_the_mean_size": 2.9, "mean_absolute_difference_in_changes_between_members_as_percent_of_their_mean_size": 33.2}, "CCSD(T) against ωB97M-V": {"on_each_member's_sign": {"agree": 4, "disagree": 0}, "on_each_pair's_order": {"agree": 5, "disagree": 0, "too_close_to_tell": 1}, "mean_difference": 9.8, "mean_absolute_difference_as_percent_of_the_mean_size": 5.1, "mean_absolute_difference_in_changes_between_members_as_percent_of_their_mean_size": 14.6}}}]}